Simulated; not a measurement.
{"property": "local vibrational modes of a defect", "host": "wurtzite AlN", "formula": "AlN", "defect": "an interstitial Al", "symbol": "Al_i", "charge": "-1", "space_group_of_the_host": "P6_3mc", "series": ["Local modes of an interstitial atom in wurtzite AlN", "Local modes of Al_i in wurtzite AlN, by charge", "Local modes of Al_i(-1) across hosts"], "method": "Every value is calculated by DFT, and not measured, in the plane-wave PAW program VASP 6.6.1, and is in the meta-GGA r²SCAN unless it's under another method's name. The cell has 72 sites, on the lattice of r²SCAN in our DFT code, with one mean-value k-point, a cutoff of 500 eV and the PAW files Al and N_GW_new. Its charge has a uniform background, and its forces no correction for that. Each run began with a rough one in PBEsol, from neutral atoms, whose mismatch in charge can set off a BRMIX warning there. The form and spin that it starts from were the lowest at this charge in HSE06, in a search of many sites, shapes and spins in our DFT code, in which this charge is stable for some Fermi levels. That leaves out states whose carrier spreads into the host's bands. Such a search misses a lower form in about 4% of cases. r²SCAN relaxed that start, and moved the light atom (Al#1) by ±0.02 Å along three axes. The other force constants began as the perfect supercell's in r²SCAN, with guessed springs for new bonds. Those that a local mode needs were then calculated, by further moves along it, until at least 95% of it lay along calculated moves. That analysis is by our own code. To compare methods, the screened hybrid HSE06 and the GGAs PBEsol and RPBE were each set to relax the defect in that cell, and to move one light atom there along its stiffest axis. All keep that one lattice. Each method's own would change its values. There is no dispersion term, spin–orbit coupling, temperature or zero-point expansion of the lattice.", "lab_check": "For modes of heavier atoms, r²SCAN passed a check against 45 measured lines in semiconductors, with none in an oxide. It found no mode for one. Its harmonic values of the rest were 2.0% off on average and 9% at worst, and its changes between defects in one host were 8% off, with the right sign in 269 of the 270 that were over 3%. HSE06 was about 2% off, and PBEsol and RPBE 3 to 4% too low. Over both H and heavier atoms, 45 isotope shifts were 4.6% off. Most of the measured lines were read in abstracts, reviews and tables, and no mode in a gap of the host's bands was among them.", "known_error": "In 95 defects in oxides, nitrides and other crystals with wide gaps, a cell of about twice this size changed local modes by 0.5% on average and 2.6% at most, but for one that relaxed otherwise. A 2×2×2 k-mesh changed those of about 120 defects by 0.2% on average and 3% at most. Harder PAW files at 950 eV changed 115 defects' modes by 0.5% on average and 7% at most. Moving every atom changed three defects' by at most 0.2%. A mode near a band's edge can count as local in one cell and not in another, and one can be missed if it's weakly localised, above all in a gap, or if it lies mostly on a displaced neighbour. Under 1,000 cm⁻¹ HSE06's values, which come from its forces, are now and then rough. ", "definitions": "A local mode here lies outside the perfect crystal's phonon bands (over 1% above their top, or in a gap and 2.5% clear of them), and has at least 30% of its kinetic energy on the light atoms and their neighbours. The defect's other atoms may have modes of their own, which are given apart, and only where they were calculated and lie over 2% above the bands. The point group is that of the atoms within about 3 Å of the defect, to 0.05 Å. Modes that it makes degenerate are given as one, at their mean, since the cell's shape and its k-points can split them, and can lower the point group too. Wavenumbers are harmonic unless they're called anharmonic, and are for each element's commonest isotope. Whether a mode shows in infrared absorption or Raman scattering isn't calculated. A light atom's force constants and own wavenumbers are with every other atom held, along its three principal axes, and aren't lines of a spectrum. Its quartiles are those of the wavenumbers among which its kinetic energy along that axis is shared once all atoms move. Inside the host's bands these are rough, since they rest mostly on the perfect crystal's force constants, and are no sharp lines. A small v is a vacancy.", "notes": ["In the search r²SCAN preferred a somewhat different structure, so in r²SCAN this one may be metastable.", "As r²SCAN relaxed it, a distance about the light atoms changed by 0.34 Å, so this may not be the searched form."], "structure_in_r²SCAN": {"shape": "One Al lies between the sites, with 4 N at 1.84 to 2.11 Å and 3 Al at 2.19 to 2.63 Å. One Al lies between the sites, with 2 N at 1.83 to 2.21 Å and 5 Al at 2.19 to 2.63 Å. A 4-fold site of Al is empty, 1.06 Å from the Al and 1.15 Å from the Al. Those two atoms are 2.19 Å apart. Of the host's other atoms, these have drawn together: N–Al from 3.08 to 2.00 Å.", "point_group": "C1", "atoms_Å": {"Al#1": "0.000 0.000 0.000", "N#2": "0.357 -0.277 1.772", "Al#3": "0.551 -0.737 -1.989", "N#4": "0.410 1.349 -1.698", "Al#5": "-1.285 -1.319 1.643", "Al#6": "0.410 1.602 1.857", "Al#7": "-1.163 2.147 -0.966", "Al#8": "-2.441 -0.392 -0.883"}, "largest_force_left_eV/Å": 0.008}, "electrons_in_r²SCAN": {"net_spin_μB": 0, "least_gap_within_one_spin_at_the_k_point_eV": 1.45, "energies_of_other_net_spins_above_it_unrelaxed_eV": {"2 μB": 0.98}}, "top_of_the_host's_phonon_bands_in_r²SCAN": "898 cm⁻¹, from the force constants of a perfect cell of 160 sites. Those lack the long-range field of the longest longitudinal optical waves, which may lie higher, or in a gap. Without that field a gap among the optical bands can also close, and a mode in it then isn't listed.", "local_modes": "In r²SCAN none was found about Al#1, whose motion is shared among the host's own modes, or only weakly localised.", "light_atoms_in_r²SCAN": [{"atom": "Al#1", "neighbours_Å": {"N#2": 1.829, "Al#3": 2.192, "N#4": 2.207, "Al#5": 2.468, "Al#6": 2.487, "Al#8": 2.626, "Al#7": 2.627}, "principal_axes": [{"axis": "-0.09 0.17 0.98", "force_constant_eV/Å²": 34.3, "own_wavenumber_cm⁻¹": 588, "quartiles_cm⁻¹": [320, 540, 750]}, {"axis": "0.94 -0.31 0.14", "force_constant_eV/Å²": 10.5, "own_wavenumber_cm⁻¹": 326, "quartiles_cm⁻¹": [180, 250, 360]}, {"axis": "-0.32 -0.94 0.13", "force_constant_eV/Å²": 8.53, "own_wavenumber_cm⁻¹": 293, "quartiles_cm⁻¹": [140, 180, 380]}]}], "own_wavenumber_of_Al#1_along_its_stiffest_axis": {"by_method_cm⁻¹": {"r²SCAN": 588, "HSE06": 582, "PBEsol": 566, "RPBE": 573}, "methods'_range_as_%_of_their_mean": 3.7}, "bonds_by_method_Å": {"Al#1–N#2": {"r²SCAN": 1.829, "HSE06": 1.831, "PBEsol": 1.839, "RPBE": 1.841}}, "host_crystal": {"primitive_cell_Å": ["3.1071 0.0000 0.0000", "-1.5536 2.6908 0.0000", "0.0000 0.0000 4.9789"], "supercell_matrices": {"72 sites": [[-3, -1, -1], [3, 1, -1], [0, -3, 1]]}}, "run_times": ["r²SCAN relaxation, force constants and local modes, in VASP, in the small cell (73 atoms): 1,525 s on 16 vCPUs (Intel Xeon).", "HSE06 relaxation and displacements, in VASP, in the small cell (73 atoms): 470 s on 16 vCPUs (AMD EPYC).", "PBEsol relaxation and displacements, in VASP, in the small cell (73 atoms): 186 s on 16 vCPUs (Intel Xeon).", "RPBE relaxation and displacements, in VASP, in the small cell (73 atoms): 192 s on 16 vCPUs (AMD EPYC).", "r²SCAN single point at another spin, in VASP, in the small cell (73 atoms): 80 s on 16 vCPUs (AMD EPYC)."]}